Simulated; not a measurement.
{"formula": "ThB12H12", "space_group": "Cc", "property": "magnetic ground state among collinear orders", "method": {"name": "r²SCAN", "program": "dft", "known_error": "On insulators without a U in our tests, it told rightly whether a magnet has a net moment or is an antiferromagnet in 124 of 135, missed measured ordered moments by 0.4 μB on average, and gave an order to 9 of 22 that really have none. Its competing phases and elements may have used any of our builds. Put on one zero, their energies agreed within 0.13 meV per atom in nine of ten, but about one magnetic run in fifty ended in another state."}, "notes": ["The moments are spins alone, and a site's is that within a sphere whose radius is about 0.4 of its atom's shortest bond.", "The values with spin–orbit coupling rest on a further run, with no atom moved and the spins started along c. All the others leave it out."], "caution": "Some of these results are doubtful; see the notes after them.", "values": {"magnetic_order": "antiferromagnetic", "kind_of_order_is_decided_in_this_method": true, "net_moment_μB_per_formula_unit": 0.0, "site_moments_μB": {"Th": [0.51, -0.51]}, "with_spin_orbit": {"sizes_of_spin_moments_μB": {"Th": 0.47}}, "without_it_on_the_same_k_points": {"sizes_of_spin_moments_μB": {"Th": 0.51}}, "list_of_orders": [{"order": "the ground state's order (spins opposed in all of the Th–Th pairs at 6.66 Å, all at 6.89 Å and none at 7.01 Å)", "energy_meV_per_magnetic_atom": -6.8}, {"order": "spins opposed in half of the Th–Th pairs at 6.66 Å, half at 6.89 Å and none at 7.01 Å", "energy_meV_per_magnetic_atom": -3.1}, {"order": "spins opposed in all of the Th–Th pairs at 6.66 Å, none at 6.89 Å and all at 7.01 Å", "energy_meV_per_magnetic_atom": -2.4}, {"order": "parallel spins", "energy_meV_per_magnetic_atom": 0}]}, "structure": {"cell": {"a": 7.588, "b": 11.779, "c": 11.042, "beta": 92.76}, "sites": [["Th", "4a", 0, 0.1583, 0], ["B", "4a", 0.0025, 0.2559, 0.2467], ["B", "4a", 0.0907, 0.0885, 0.4881], ["B", "4a", 0.1039, 0.0354, 0.3399], ["B", "4a", 0.1455, 0.234, 0.4891], ["B", "4a", 0.1702, 0.1491, 0.248], ["B", "4a", 0.1971, 0.2717, 0.34], ["B", "4a", 0.2625, 0.1379, 0.3977], ["B", "4a", 0.3314, 0.2917, 0.8399], ["B", "4a", 0.3953, 0.4283, 0.8956], ["B", "4a", 0.4211, 0.3062, 0.9887], ["B", "4a", 0.444, 0.3885, 0.7464], ["B", "4a", 0.488, 0.1903, 0.8963], ["H", "4a", 0.1223, 0.0304, 0.5761], ["H", "4a", 0.145, 0.061, 0.8184], ["H", "4a", 0.1784, 0.2688, 0.8158], ["H", "4a", 0.2125, 0.2751, 0.5793], ["H", "4a", 0.2572, 0.134, 0.1605], ["H", "4a", 0.2873, 0.4988, 0.9198], ["H", "4a", 0.3058, 0.3416, 0.3131], ["H", "4a", 0.3364, 0.295, 0.0757], ["H", "4a", 0.3646, 0.4361, 0.6602], ["H", "4a", 0.4157, 0.1163, 0.4215], ["H", "4a", 0.4534, 0.0943, 0.9168], ["H", "4a", 0.485, 0.1841, 0.6573]], "relaxed_in": "r²SCAN", "starting_structure": "a guess, made by putting other elements into another crystal's structure, and relaxing or resizing it with learned potentials"}, "ground_state": {"method": "r²SCAN", "program": "dft", "energy_above_hull_meV_per_atom": 16}, "notes_on_the_results": {"notes": ["By their coarse meshes of k-points, the list's energies can be several meV off.", "The crystal's relaxation began in space group P31c with 50 atoms in the primitive cell, and didn't keep that symmetry.", "Spins are opposed in all of the Th–Th pairs at 6.66 Å and in all at 6.89 Å. The spins form alternating (001) layers, 5.5 Å apart. With its spins parallel, the net moment is 2.00 μB per formula unit, which counts the spin outside the spheres too.", "This is the lowest state found from 20 collinear starts. The list's distances and energies, per Th, are from rougher runs with fewer k-points, on one structure close to the final one. With the two compared states relaxed and with the full k-points, this state lies 5.0 meV per Th below parallel spins. The list leaves out further states, from +1.7 up.", "Parallel spins gain 49 meV per Th by a distortion that changes the crystal's symmetry, to which an opposed order led, and the comparison allows for that. Much of that gain may come from another filling of the f orbitals, and not from the atoms' moves.", "In r²SCAN, a gap as narrow as this crystal's is often half the real one, or less."]}}